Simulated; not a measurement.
{"formula": "Sc4Pd9Al24", "space_group": "P-1", "property": "Bader charges", "method": {"name": "r²SCAN, with Bader's analysis of the density", "program": "our DFT code", "known_error": "In our tests on over 100 crystals, our DFT code's and VASP's mean charges of an element differed by 0.01 e in the median, and by about 0.3 e at most, in perchlorates, where our DFT code's match a calculation with all the electrons."}, "notes": ["Sites are numbered by element in the order of the structure's list, and are given only where an element's atoms differ by 0.05 e or more.", "A Bader charge is not an oxidation state: in a salt it's usually smaller, and in an alloy it also counts how the atoms share the space.", "Our own script averages the atoms' charges, and gives any maximum of the density on a bond between two like atoms of a non-metal or metalloid to those atoms.", "Electrons between the atoms, as in an electride, count as an atom's unless the density has a maximum there."], "values": {"mean_charges_e": {"Sc": 1.46, "Pd": -3.88, "Al": 1.21}, "charges_of_unlike_sites_e": {"Pd1": -3.91, "Pd2": -3.86, "Pd3": -3.87, "Pd4": -3.92, "Pd5": -3.85, "Al1": 1.66, "Al2": 1.06, "Al3": 1.32, "Al4": 0.82, "Al5": 1.1, "Al6": 1.51, "Al7": 1.66, "Al8": 1.33, "Al9": 1.07, "Al10": 0.82, "Al11": 1.32, "Al12": 0.85}, "mean_basin_volumes_Å3": {"Sc": 12.2, "Pd": 33.7, "Al": 10.6}}, "structure": {"cell": {"a": 7.427, "b": 7.43, "c": 12.942, "alpha": 79.04, "beta": 84.49, "gamma": 60.11}, "sites": [["Sc", "2i", 0.0011, 0.7322, 0.8096], ["Sc", "2i", 0.3316, 0.0619, 0.8096], ["Pd", "1a", 0, 0, 0], ["Pd", "2i", 0.0081, 0.1121, 0.6392], ["Pd", "2i", 0.3247, 0.4538, 0.6386], ["Pd", "2i", 0.3283, 0.3283, 1.0001], ["Pd", "2i", 0.3334, 0.2045, 0.3608], ["Al", "2i", -0.0003, 0.813, 0.5612], ["Al", "2i", 0.0038, 0.3529, 0.942], ["Al", "2i", 0.004, 0.5585, 0.3216], ["Al", "2i", 0.1265, 0.8124, 0.1842], ["Al", "2i", 0.3297, 0.6862, 0.9518], ["Al", "2i", 0.333, 0.5213, 0.4367], ["Al", "2i", 0.3332, 0.1463, 0.5612], ["Al", "2i", 0.3349, 0.8877, 0.322], ["Al", "2i", 0.3337, 0.9845, 0.0578], ["Al", "2i", 0.3366, 0.3932, 0.183], ["Al", "2i", 0.337, 0.7702, 0.6767], ["Al", "2i", 0.4531, 0.3973, 0.817]], "relaxed_in": "r²SCAN", "starting_structure": "a guess, made by putting other elements into another crystal's structure, and relaxing or resizing it with learned potentials"}, "ground_state": {"method": "r²SCAN", "program": "our DFT code", "energy_above_hull_meV_per_atom": 0, "magnetic_order": "none"}, "run_times": {"this_property": ["Our DFT code, r²SCAN single point with Bader charges (37 atoms, 168 k-points): 95 s on 16 vCPUs (AMD EPYC)."]}}